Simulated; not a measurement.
{"formula": "Fr3PaF8", "space_group": "I4/mmm", "property": "orbital make-up of the electronic states", "method": {"name": "r²SCAN, with Löwdin's projections of the states", "program": "our DFT code", "known_error": "In our tests on 61 crystals, our DFT code and VASP agreed within 0.05 eV on a centre and 1 point on a share nine times in ten, but another choice of orbitals often changes a share by 10 to 60% of itself, and typically moves a centre by 0.1 eV, or by 0.3 for an early metal's d and 0.7 for a metal's p."}, "notes": ["Our DFT code projects the states on free atoms' orbitals, made orthogonal by Löwdin's method, and our own script averages over energy, so counts and shares are approximate.", "A shell's centre is the mean energy of the middle 80% of its filled states, over all its element's atoms, and its marks are the means around their 10% and 90% points. Its count includes its share of the bonds, so a formally empty shell has one too.", "What a shell has below the lowest energy that is counted, as in the 2s bands of N, O and F, is left out, so its count can be short.", "Energies are from the valence-band top, and states are counted down to −12 eV. A shell may have gaps between its marks, so its centre is a mean and needn't be a level. Weight in a distant band can pull a mark far out, and the centre too.", "In reality the 5f states of Pa are much changed by spin–orbit coupling and by correlation, which are left out, so their figures are only a rough guide.", "The shares of the highest filled and the lowest empty state are means over any states that are degenerate with them. Those within 0.3 eV can differ, since a flatter band nearby can outweigh that state.", "The rest of the states lies in shells that aren't named, such as most elements' outer s, or in no orbital, as between the atoms. Most metals' empty p shells aren't projected on, so their neighbours' counts and shares take in part of that weight.", "The d shell of Pa is wide enough to take in part of the neighbours' states, so its weight in the filled states can be too high.", "The remaining notes are on the crystal's structure and ground state.", "Nearly all the compounds of Fr from which the hull is built are copies of like elements' compounds, so a missing competing phase is likelier than usual.", "Few compounds of Pa have been made, so a missing competing phase is likelier than usual.", "Where empty 5f levels set the gap, that in r²SCAN can be far narrower than a hybrid functional's, and we haven't tested it against measurement.", "With spin–orbit coupling a gap in r²SCAN is usually too narrow, so it needn't be nearer the real one than the gap without."], "values": {"filled_shells": {"Pa 6d": {"electrons_per_atom": 1.3, "centre_eV": -2.39, "lower_mark_eV": -3.5, "upper_mark_eV": -1.8}, "Pa 5f": {"electrons_per_atom": 1.3, "centre_eV": -1.24, "lower_mark_eV": -2.3, "upper_mark_eV": -0.5}, "F 2p": {"electrons_per_atom": 5.5, "centre_eV": -1.11, "lower_mark_eV": -2.8, "upper_mark_eV": -0.2}}, "shares_within_0.3_eV_of_the_valence_band_top_percent": {"F 2p": 97, "the rest": 3}, "shares_within_0.3_eV_of_the_conduction_band_bottom_percent": {"Pa 5f": 90, "F 2p": 8, "the rest": 2}, "shares_of_the_highest_filled_state_percent": {"F 2p": 97, "the rest": 3}, "shares_of_the_lowest_empty_state_percent": {"Pa 5f": 91, "F 2p": 7, "the rest": 3}}, "structure": {"cell": {"a": 6.604, "c": 12.934}, "sites": [["Fr", "2a", 0, 0, 0], ["Fr", "4d", 0, 0.5, 0.25], ["Pa", "2b", 0, 0, 0.5], ["F", "16m", 0.1939, 0.1939, 0.4009]], "relaxed_in": "r²SCAN", "starting_structure": "a guess, made by putting other elements into another crystal's structure, with its cell estimated from like compounds, by learned potentials and a fit to DFT's volumes"}, "ground_state": {"method": "r²SCAN", "program": "our DFT code", "energy_above_hull_meV_per_atom": 0, "magnetic_order": "none"}, "run_times": {"this_property": ["Our DFT code, r²SCAN single point with density of states (12 atoms, 5×5×5 k-mesh, 10×10×10 k-mesh for the density of states): 24 s on 16 vCPUs (Intel Xeon)."]}}